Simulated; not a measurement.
{"material": "Fd-3m CoAl₂O₄(111) on P3₁21 GeO₂(10-10)", "family": "junctions of semiconductors and insulators", "design": {"substrate": "GeO2 P3_121", "film": "CoAl2O4", "fit": 1}, "method": "One abrupt interface between two stoichiometric slabs in vacuum, at 0 K, with the film strained to the substrate. Indices are on the axes of each space group's standard setting. Each crystal was relaxed beforehand in r²SCAN+rVV10 in VASP. The learned potential PET-MAD ranked its faces and endings, and with D3 chose the arrangement, and but for magnetic metals and some other magnets set the film's thinning and inner displacements and each slab's far face, which DFT holds as they are. r²SCAN+rVV10 in our DFT code (PAW, 480 eV, dipole correction) relaxed up to 6 Å on each side of the interface, and the same atoms of each slab alone, for up to three pairs of endings. The values are those of the pair whose joined cell has the lowest energy in that DFT, once their unlike far faces are allowed for. The joined cells have the same atoms, and what one far face costs more than another is taken from single points of the same method, on slabs as wide as one repeat of the ending, which have those far faces, as the potential relaxed them, under the same top. Band edges are those of the unstrained bulk crystals in HSE06, plus any spin–orbit shift, lined up by the atoms' potentials in each slab's middle, and followed to the interface along any field there. The spin–orbit shifts of GeO₂ are from r²SCAN in VASP.", "check_against_measurements": {"summary": "The valence offsets were compared with published measurements on 103 pairs, whatever face was measured, and the conduction offsets on 40, many of them derived from measured gaps. They were 0.91 and 0.93 eV off (root mean square). Half of the valence offsets were within 0.38 eV, but 19 missed by over 1 eV, and the worst by 3.9 eV. Sorted afterwards, those with a face that is said to be made neutral by a partly filled plane, or with a warning of a field, did no better than predicting no change, and those with a gap of over 6 eV were about 1.2 eV off. The work and the dipole are unchecked. About a fifth of the library was added after this comparison: most of its magnets, ordered alloys and semimetals, every crystal of over 24 atoms, and those with Pr, Nd or a noble gas.", "properties": {"valence offset": {"bar": "missed, with a mean error in a change of 0.92 eV, against a bar of 0.35 and 1.76 for predicting no change", "least_change_taken_as_resolved": "0.95 eV"}, "conduction offset": {"bar": "missed, with a mean error in a change of 0.70 eV, against a bar of 0.35 and 1.42 for predicting no change", "least_change_taken_as_resolved": "0.95 eV"}}}, "known_limit": "Our DFT code often warns that a k-mesh, which is shifted off Γ, lacks the crystal's symmetry. For 107 bulk crystals with that warning, the HSE06 gaps were within 0.1 eV of VASP's. Its effect on the slabs is untested.", "warnings": ["HSE06 can miss a magnet's gap by over 1 eV. It makes those of iron(III)'s and chromium(III)'s oxides too wide, and those of manganese(II)'s compounds too narrow.", "Nothing tests how far the two crystals would react in time, or whether this interface could be grown. Other faces, endings or oxygen contents can give very different values."], "caution": "Some of these results are doubtful; see the notes after them.", "substrate": {"formula": "GeO2", "space_group": "P3_121", "lattice_lengths_A": [4.927, 4.927, 5.651], "face": "(10-10)", "cells_in_the_ending": 1, "outer_planes_before_relaxing": "O, Ge at 0.4 Å, O at 0.7 Å, O at 1.7 Å", "on_the_relaxed_bare_face": "each element's outermost atom lies at a depth of 0.0 Å for O and 0.9 Å for Ge", "hse06_gap_eV": 5.43, "r2scan_rvv10_gap_without_spin_orbit_coupling_eV": 4.14, "spin_orbit_coupling_included": true, "bare_ionisation_energy_eV": 9.7, "bare_electron_affinity_eV": 4.27}, "film": {"formula": "CoAl2O4", "space_group": "Fd-3m", "lattice_lengths_A": [8.068, 8.068, 8.068], "face": "(111)", "cells_in_the_ending": 2, "outer_planes_before_relaxing": "O, Al at 1.2 Å, Co₂ at 1.8 Å, O₇ at 2.5 Å", "on_the_relaxed_bare_face": "each element's outermost atom lies at a depth of 0.0 Å for O, 1.1 Å for Co and 1.3 Å for Al", "space_group_note": "The group is that without the spins. The cell was relaxed in a magnetic order of lower symmetry.", "note": "The lattice lengths are the unstrained crystal's, and the bare levels the strained film's.", "hse06_gap_eV": 5.09, "r2scan_rvv10_gap_without_spin_orbit_coupling_eV": 2.26, "spin_orbit_coupling_included": false, "bare_ionisation_energy_eV": 7.32, "bare_electron_affinity_eV": 2.23}, "fit": "2 cells of CoAl₂O₄(111) on 2 of GeO₂(10-10), with [10-1] along [0001], in 55.7 Å² and 202 atoms; the film is strained by −0.3% and −0.9% in the plane and +0.4% along its normal", "values": {"valence_offset_eV": 2.26, "conduction_offset_eV": 1.92, "work_of_separation_J_per_m2": 1.3, "shortest_distance_across_A": 1.72, "interface_dipole_eV": -0.12, "alignment": "staggered (type II), with the lower conduction edge in GeO₂ and the higher valence edge in CoAl₂O₄"}, "standard_errors": {}, "definitions": {"valence_offset_eV": "The film's valence edge less the substrate's.", "conduction_offset_eV": "The film's conduction edge less the substrate's.", "work_of_separation_J_per_m2": "The energy to part the interface into two relaxed slabs, with the film still strained.", "shortest_distance_across_A": "The shortest distance between an atom of the substrate and one of the film.", "interface_dipole_eV": "How far joining raises the film's levels against the substrate's, from where a common vacuum level puts them."}, "search": ["the learned potential PET-MAD, with D3's dispersion, relaxed 128 placings of 4 pairs of endings, and has a work of separation of 1.24 J/m² for this one", "GeO₂ ends, before relaxing and in one cell of its face, in O, Ge at 0.4 Å, O at 0.7 Å, O at 1.7 Å", "CoAl₂O₄(111) is made neutral by a partly filled outer plane, and ends, before relaxing and in 2 cells of its face, in O, Al at 1.2 Å, Co₂ at 1.8 Å, O₇ at 2.5 Å", "the potential has no spin, and was given Zn in place of Co"], "other_endings": null, "bonding": "shortest distance across 1.72 Å (O–Ge, the film's atom first); contacts within 1.17 times their covalent radii and 0.7 Å of both atoms' shortest: O–Ge 5.4 per nm² at 1.72–1.96 Å, Al–O 5.4 per nm² at 1.76–2.17 Å, Co–O 5.4 per nm² at 2.12–2.18 Å", "magnetism": ["bulk CoAl₂O₄ is antiferromagnetic, with 2.6 µB on Co, which came lowest from 2 collinear starts in VASP's r²SCAN before it was relaxed, by 16 meV for each magnetic atom; longer and non-collinear orders weren't tried, and the real crystal's may differ", "in our DFT code's spheres, which differ from VASP's, its magnetic atoms nearest the interface have 2.4 to 2.5 µB on Co, against 2.3 to 2.4 µB on Co at the bare face; inside the slab they have 2.4 µB on Co", "CoAl₂O₄'s cells are counted as magnetic ones, and its slab's moments needn't cancel", "with spins started as in the bulk, the joined cell has 0.0 µB, and its parts 0.0"], "moments_of_the_structures_atoms_bohr_magnetons": [0.0, 0.0, 0.0, 0.0, 0.0, 0.0, 0.0, 0.0, -0.0, -0.0, 0.0, 0.0, 0.0, 0.0, -0.0, 0.0, 0.0, -0.0, -0.0, -0.0, 0.0, -0.0, -0.0, -0.0, -0.0, -0.0, -0.0, -0.0, -0.0, -0.0, -0.0, -0.0, -0.0, -0.0, -0.0, -0.0, -0.0, -0.0, 0.0, -0.0, -0.0, -0.0, -0.04, 0.0, -0.03, 0.0, 0.0, 0.0, 0.0, 0.0, 0.0, 0.0, -0.0, -0.0, -0.0, 0.0, 0.0, 0.0, 0.0, -0.0, -0.0, 0.0, 0.0, -0.0, -0.0, -0.0, -0.0, -0.0, -0.0, 0.0, 0.0, -0.0, 0.0, -0.0, -0.0, -0.0, -0.0, -0.0, -0.0, -0.0, -0.0, -0.0, -0.0, 0.0, -0.0, -0.0, -0.0, -0.03, -0.0, -0.01, 0.09, 0.0, 2.33, 2.34, 0.04, 0.07, 0.07, 0.11, 0.06, 0.03, -0.01, -0.0, -0.0, 0.0, 0.0, 0.0, 0.0, 0.05, 0.05, -0.06, -0.06, -0.05, -0.06, -0.06, -0.05, -2.4, -2.39, -0.0, -0.0, 2.43, 2.42, 0.06, 0.06, 0.06, 0.06, 0.06, 0.06, -0.06, -0.06, -0.0, -0.0, -0.0, -0.0, -0.0, -0.0, 0.06, 0.06, -0.06, -0.06, -0.06, -0.06, -0.06, -0.06, -2.41, -2.41, -0.0, 0.0, 2.41, 2.41, 0.06, 0.06, 0.06, 0.06, 0.06, 0.06, -0.06, -0.06, 0.0, 0.0, 0.0, 0.0, 0.0, 0.0, 0.06, 0.06, -0.06, -0.06, -0.06, -0.06, -0.06, -0.06, -2.44, -2.41, 0.0, 0.0, 2.4, 2.41, 0.06, 0.06, 0.06, 0.06, 0.06, 0.06, -0.04, -0.06, -0.0, 0.0, 0.0, -0.0, -0.0, 0.0, 0.01, 0.01, -0.05, -0.06, -0.07, -0.05, -0.07, -2.52, -2.45, -0.0, -0.04], "structure": {"cell_A": [[0.0, 5.651, 0.0], [-9.855, 0.0, 0.0], [0.0, 0.0, 56.0]], "symbols": "O O Ge Ge O O O Ge O O O Ge Ge O O O Ge O O O Ge Ge O O O Ge O O O Ge Ge O O O Ge O O O Ge Ge O O O Ge O O O Ge Ge O O O Ge O O O Ge Ge O O O Ge O O O Ge Ge O O O Ge O O O Ge Ge O O O Ge O O O Ge Ge O O O Ge O O Al Co Co O O O O O O O Al Al Al Al Al Al O O O O O O O O Co Co Al Al Co Co O O O O O O O O Al Al Al Al Al Al O O O O O O O O Co Co Al Al Co Co O O O O O O O O Al Al Al Al Al Al O O O O O O O O Co Co Al Al Co Co O O O O O O O O Al Al Al Al Al Al O O O O O O O Co Co Al O", "substrate_atoms": 90, "positions_from_the_learned_potential_A": [[-3.64, 1.76, 7.54], [-3.05, 4.44, 7.95], [-1.57, 4.08, 8.69], [-3.81, 0.38, 8.42], [-0.53, 5.41, 8.8], [-1.14, 2.59, 9.38], [-3.1, 0.46, 10.1], [-2.22, 1.86, 10.6], [-3.2, 3.27, 10.96], [-1.17, 1.38, 11.91], [-0.55, 4.26, 12.26], [-3.83, 3.77, 12.51], [-1.36, 0.0, 12.96], [-3.02, 5.16, 13.2], [-3.63, 2.37, 13.55], [-0.74, 0.49, 14.51], [-4.66, 1.88, 14.87], [-0.74, 3.28, 15.22], [-3.63, 1.4, 16.19], [-3.02, 4.26, 16.54], [-1.36, 3.77, 16.77], [-3.83, 0.0, 17.23], [-0.56, 5.16, 17.46], [-1.17, 2.37, 17.81], [-3.2, 0.49, 18.78], [-2.2, 1.88, 19.13], [-3.2, 3.28, 19.49], [-1.17, 1.4, 20.45], [-0.56, 4.26, 20.8], [-3.83, 3.77, 21.04], [-1.36, 0.0, 21.5], [-3.02, 5.16, 21.73], [-3.63, 2.37, 22.08], [-0.73, 0.47, 23.05], [-4.62, 1.84, 23.4], [-0.55, 3.04, 24.28], [-3.39, 1.33, 24.58], [-2.77, 4.21, 25.38], [-1.19, 3.62, 25.79], [-3.59, 0.06, 25.74], [-0.33, 5.07, 26.28], [-1.29, 2.52, 27.17], [-3.16, 0.56, 27.41], [-2.3, 1.8, 28.49], [-3.09, 3.12, 29.5], [-8.57, 1.76, 7.54], [-7.98, 4.44, 7.95], [-6.49, 4.08, 8.69], [-8.73, 0.38, 8.42], [-5.45, 5.41, 8.8], [-6.06, 2.59, 9.38], [-8.03, 0.46, 10.1], [-7.14, 1.86, 10.6], [-8.13, 3.27, 10.96], [-6.1, 1.38, 11.91], [-5.48, 4.26, 12.26], [-8.76, 3.77, 12.51], [-6.29, 0.0, 12.96], [-7.95, 5.16, 13.2], [-8.56, 2.37, 13.55], [-5.66, 0.49, 14.51], [-9.59, 1.88, 14.87], [-5.66, 3.28, 15.22], [-8.56, 1.4, 16.19], [-7.95, 4.26, 16.54], [-6.29, 3.77, 16.77], [-8.75, 0.0, 17.23], [-5.49, 5.16, 17.46], [-6.1, 2.37, 17.81], [-8.13, 0.49, 18.78], [-7.13, 1.88, 19.13], [-8.13, 3.28, 19.49], [-6.1, 1.4, 20.45], [-5.49, 4.26, 20.8], [-8.75, 3.77, 21.04], [-6.29, 0.0, 21.5], [-7.95, 5.16, 21.73], [-8.56, 2.37, 22.08], [-5.64, 0.47, 23.04], [-9.52, 1.79, 23.43], [-5.58, 3.3, 23.64], [-8.36, 1.13, 24.54], [-7.75, 4.17, 25.38], [-6.07, 3.67, 25.28], [-8.61, 5.63, 25.81], [-5.2, 5.08, 25.78], [-5.74, 2.01, 25.83], [-8.18, 1.0, 27.24], [-6.46, 1.63, 27.38], [-6.62, 3.31, 27.75], [-6.88, 2.46, 48.46], [-5.91, 1.89, 47.18], [-8.31, 2.93, 47.35], [-3.95, 4.67, 46.52], [-9.66, 3.36, 46.13], [-7.19, 1.78, 45.91], [-4.99, 0.57, 46.32], [-2.17, 4.66, 46.11], [-4.93, 3.07, 46.19], [-7.3, 4.56, 45.92], [-2.35, 1.76, 46.02], [-6.45, 3.19, 44.92], [-8.82, 4.41, 44.92], [-6.52, 0.34, 45.02], [-1.7, 0.37, 45.01], [-3.94, 1.85, 45.07], [-1.44, 3.18, 45.3], [-0.62, 4.72, 44.18], [-5.55, 1.77, 44.07], [-8.01, 0.17, 43.88], [-0.87, 1.79, 43.99], [-7.95, 3.3, 43.77], [-3.05, 3.08, 43.95], [-5.78, 4.63, 43.91], [-3.13, 0.55, 43.89], [-8.95, 1.72, 43.26], [-3.97, 4.6, 43.23], [-7.23, 4.63, 42.65], [-2.32, 1.85, 42.72], [-0.66, 4.66, 42.17], [-5.58, 1.82, 42.13], [-1.59, 0.56, 41.46], [-8.69, 4.63, 41.46], [-1.57, 3.08, 41.45], [-6.51, 3.39, 41.46], [-3.77, 1.81, 41.46], [-6.5, 0.26, 41.45], [-8.88, 1.81, 41.31], [-3.95, 4.64, 41.31], [-8.06, 0.4, 40.35], [-0.66, 1.82, 40.35], [-8.05, 3.23, 40.35], [-3.13, 3.23, 40.35], [-5.59, 4.64, 40.35], [-3.13, 0.4, 40.35], [-2.3, 1.82, 39.39], [-7.23, 4.65, 39.39], [-9.6, 3.07, 39.25], [-2.49, 4.65, 39.25], [-9.62, 0.55, 39.25], [-4.67, 0.25, 39.25], [-7.42, 1.83, 39.25], [-4.69, 3.38, 39.25], [-0.67, 4.64, 38.58], [-5.6, 1.81, 38.58], [-8.88, 1.82, 38.01], [-3.95, 4.64, 38.01], [-2.3, 1.82, 37.45], [-7.23, 4.65, 37.45], [-3.23, 3.39, 36.78], [-0.48, 1.81, 36.78], [-3.21, 0.26, 36.78], [-8.16, 0.56, 36.78], [-5.41, 4.63, 36.78], [-8.14, 3.08, 36.78], [-0.67, 4.64, 36.64], [-5.59, 1.81, 36.64], [-9.7, 3.23, 35.68], [-2.31, 4.64, 35.68], [-9.7, 0.4, 35.68], [-4.77, 0.4, 35.68], [-7.23, 1.82, 35.68], [-4.77, 3.23, 35.68], [-3.95, 4.65, 34.71], [-8.87, 1.82, 34.71], [-1.39, 0.25, 34.57], [-4.13, 1.83, 34.57], [-1.4, 3.38, 34.58], [-6.31, 3.07, 34.57], [-9.06, 4.65, 34.57], [-6.33, 0.55, 34.58], [-2.32, 1.82, 33.83], [-7.24, 4.63, 33.92], [-0.68, 4.64, 33.32], [-5.58, 1.8, 33.37], [-3.95, 4.62, 32.78], [-8.9, 1.82, 32.78], [-4.83, 0.55, 32.17], [-2.16, 4.65, 32.06], [-4.83, 3.04, 32.17], [-9.83, 3.36, 32.09], [-7.07, 1.78, 32.19], [-9.82, 0.27, 32.09], [-2.31, 1.89, 31.83], [-7.28, 4.62, 32.0], [-1.48, 0.37, 30.94], [-4.02, 1.81, 30.98], [-1.47, 3.29, 30.9], [-6.41, 3.16, 31.09], [-8.92, 4.62, 30.97], [-6.39, 0.39, 31.09], [-5.62, 1.79, 30.14], [-0.66, 4.65, 30.02], [-5.66, 4.55, 30.14], [-3.04, 0.6, 29.87], [-7.93, 0.2, 29.9], [-0.86, 1.78, 29.7], [-7.99, 3.34, 29.94], [-4.11, 4.91, 28.97], [-8.83, 1.76, 29.17], [-6.97, 4.6, 28.89], [-5.87, 0.18, 28.08]], "relaxed_positions_A": [[-3.64, 1.76, 7.54], [-3.05, 4.44, 7.95], [-1.57, 4.08, 8.69], [-3.81, 0.38, 8.42], [-0.53, 5.41, 8.8], [-1.14, 2.59, 9.38], [-3.1, 0.46, 10.1], [-2.22, 1.86, 10.6], [-3.2, 3.27, 10.96], [-1.17, 1.38, 11.91], [-0.55, 4.26, 12.26], [-3.83, 3.77, 12.51], [-1.36, 0.0, 12.96], [-3.02, 5.16, 13.2], [-3.63, 2.37, 13.55], [-0.74, 0.49, 14.51], [-4.66, 1.88, 14.87], [-0.74, 3.28, 15.22], [-3.63, 1.4, 16.19], [-3.02, 4.26, 16.54], [-1.36, 3.77, 16.77], [-3.83, 0.0, 17.23], [-0.56, 5.16, 17.46], [-1.17, 2.37, 17.81], [-3.2, 0.49, 18.78], [-2.2, 1.88, 19.13], [-3.2, 3.28, 19.49], [-1.17, 1.4, 20.45], [-0.56, 4.26, 20.8], [-3.83, 3.77, 21.04], [-1.36, 0.0, 21.5], [-3.02, 5.16, 21.73], [-3.63, 2.37, 22.08], [-0.73, 0.47, 23.05], [-4.62, 1.84, 23.41], [-0.56, 3.04, 24.27], [-3.39, 1.32, 24.57], [-2.78, 4.21, 25.36], [-1.21, 3.6, 25.79], [-3.6, 0.05, 25.73], [-0.33, 5.06, 26.28], [-1.33, 2.5, 27.15], [-3.18, 0.54, 27.41], [-2.31, 1.81, 28.51], [-3.1, 3.13, 29.5], [-8.57, 1.76, 7.54], [-7.98, 4.44, 7.95], [-6.49, 4.08, 8.69], [-8.73, 0.38, 8.42], [-5.45, 5.41, 8.8], [-6.06, 2.59, 9.38], [-8.03, 0.46, 10.1], [-7.14, 1.86, 10.6], [-8.13, 3.27, 10.96], [-6.1, 1.38, 11.91], [-5.48, 4.26, 12.26], [-8.76, 3.77, 12.51], [-6.29, 0.0, 12.96], [-7.95, 5.16, 13.2], [-8.56, 2.37, 13.55], [-5.66, 0.49, 14.51], [-9.59, 1.88, 14.87], [-5.66, 3.28, 15.22], [-8.56, 1.4, 16.19], [-7.95, 4.26, 16.54], [-6.29, 3.77, 16.77], [-8.75, 0.0, 17.23], [-5.49, 5.16, 17.46], [-6.1, 2.37, 17.81], [-8.13, 0.49, 18.78], [-7.13, 1.88, 19.13], [-8.13, 3.28, 19.49], [-6.1, 1.4, 20.45], [-5.49, 4.26, 20.8], [-8.75, 3.77, 21.04], [-6.29, 0.0, 21.5], [-7.95, 5.16, 21.73], [-8.56, 2.37, 22.08], [-5.64, 0.47, 23.04], [-9.51, 1.8, 23.44], [-5.59, 3.29, 23.64], [-8.35, 1.12, 24.54], [-7.76, 4.16, 25.35], [-6.08, 3.67, 25.28], [-8.61, 5.62, 25.81], [-5.21, 5.08, 25.77], [-5.73, 2.01, 25.83], [-8.17, 1.0, 27.23], [-6.46, 1.64, 27.39], [-6.61, 3.33, 27.72], [-6.88, 2.46, 48.47], [-5.91, 1.89, 47.19], [-8.31, 2.93, 47.36], [-3.95, 4.67, 46.53], [-9.66, 3.36, 46.14], [-7.18, 1.78, 45.92], [-4.99, 0.57, 46.33], [-2.16, 4.66, 46.12], [-4.92, 3.07, 46.2], [-7.3, 4.56, 45.93], [-2.34, 1.76, 46.03], [-6.45, 3.19, 44.93], [-8.82, 4.41, 44.93], [-6.51, 0.34, 45.02], [-1.69, 0.37, 45.02], [-3.94, 1.85, 45.08], [-1.44, 3.18, 45.31], [-0.62, 4.72, 44.19], [-5.55, 1.77, 44.08], [-8.01, 0.17, 43.89], [-0.87, 1.79, 44.0], [-7.94, 3.3, 43.78], [-3.04, 3.08, 43.96], [-5.77, 4.63, 43.92], [-3.12, 0.55, 43.9], [-8.95, 1.73, 43.27], [-3.96, 4.6, 43.24], [-7.23, 4.64, 42.66], [-2.31, 1.85, 42.73], [-0.65, 4.66, 42.18], [-5.57, 1.82, 42.14], [-1.58, 0.56, 41.47], [-8.69, 4.63, 41.47], [-1.56, 3.08, 41.46], [-6.51, 3.39, 41.47], [-3.76, 1.81, 41.47], [-6.49, 0.26, 41.46], [-8.87, 1.81, 41.32], [-3.95, 4.64, 41.32], [-8.05, 0.4, 40.36], [-0.66, 1.82, 40.36], [-8.05, 3.23, 40.36], [-3.12, 3.23, 40.36], [-5.59, 4.64, 40.36], [-3.12, 0.4, 40.36], [-2.3, 1.82, 39.4], [-7.23, 4.65, 39.4], [-9.59, 3.07, 39.26], [-2.48, 4.65, 39.26], [-9.61, 0.55, 39.26], [-4.67, 0.25, 39.26], [-7.41, 1.83, 39.26], [-4.68, 3.38, 39.26], [-0.67, 4.64, 38.59], [-5.59, 1.81, 38.59], [-8.87, 1.82, 38.02], [-3.94, 4.64, 38.02], [-2.3, 1.82, 37.46], [-7.22, 4.65, 37.46], [-3.22, 3.39, 36.79], [-0.48, 1.81, 36.79], [-3.21, 0.26, 36.79], [-8.15, 0.56, 36.79], [-5.4, 4.63, 36.79], [-8.13, 3.08, 36.79], [-0.66, 4.64, 36.65], [-5.59, 1.81, 36.65], [-9.69, 3.23, 35.69], [-2.3, 4.64, 35.69], [-9.69, 0.4, 35.69], [-4.77, 0.4, 35.69], [-7.23, 1.82, 35.69], [-4.77, 3.23, 35.69], [-3.94, 4.65, 34.72], [-8.87, 1.82, 34.72], [-1.38, 0.25, 34.58], [-4.13, 1.83, 34.58], [-1.4, 3.38, 34.59], [-6.31, 3.07, 34.58], [-9.05, 4.65, 34.58], [-6.33, 0.55, 34.59], [-2.31, 1.82, 33.83], [-7.24, 4.63, 33.92], [-0.67, 4.64, 33.33], [-5.57, 1.8, 33.38], [-3.94, 4.62, 32.79], [-8.89, 1.82, 32.79], [-4.83, 0.56, 32.16], [-2.15, 4.66, 32.06], [-4.83, 3.04, 32.16], [-9.83, 3.37, 32.08], [-7.05, 1.78, 32.18], [-9.82, 0.27, 32.08], [-2.31, 1.89, 31.82], [-7.28, 4.61, 31.98], [-1.48, 0.38, 30.93], [-4.01, 1.81, 30.96], [-1.47, 3.3, 30.9], [-6.4, 3.17, 31.09], [-8.92, 4.62, 30.96], [-6.37, 0.39, 31.08], [-5.62, 1.8, 30.12], [-0.66, 4.66, 30.0], [-5.65, 4.56, 30.13], [-3.05, 0.59, 29.85], [-7.92, 0.19, 29.89], [-0.86, 1.8, 29.7], [-7.98, 3.34, 29.92], [-4.11, 4.92, 28.83], [-8.83, 1.74, 29.18], [-6.96, 4.59, 28.89], [-5.87, 0.17, 28.07]], "largest_force_eV_per_A": 0.061}, "notes_on_the_results": {"warnings": ["Alone, the slab of GeO₂ has states deep in its gap, as a face that isn't fully reconstructed does. Its bare levels, the dipole and the work may therefore be far from a real surface's, and so may the line-up where the crystals hardly bond.", "Alone, the slab of CoAl₂O₄ has states deep in its gap, as a face that isn't fully reconstructed does. Its bare levels, the dipole and the work may therefore be far from a real surface's, and so may the line-up where the crystals hardly bond.", "The joined cell has rearranged, moving an atom of O in GeO₂ by 1.5 Å, and another search could end elsewhere.", "Alone, the slab of GeO₂ has rearranged, moving an atom of Ge by 1.6 Å. Its bare levels are that slab's, and the work is measured against it.", "Alone, the slab of CoAl₂O₄ has rearranged, moving an atom of Co by 1.4 Å. Its bare levels are that slab's, and the work is measured against it.", "The comparison with measurements ranked the pairs of endings by their works of separation less the learned potential's costs of cutting their faces, and wasn't repeated with this ranking."], "why_null": "Values of other_endings that aren't known to be sound are left out."}, "run_times": ["structure search with the learned potential PET-MAD and D3 (202 atoms): 1,352 s on 16 vCPUs (AMD EPYC).", "r²SCAN+rVV10 potentials and edges of a bulk crystal in our DFT code, 2 runs (9 to 14 atoms): 4 to 10 s each on 16 vCPUs (AMD EPYC).", "HSE06 band edges of a bulk crystal in our DFT code, 2 runs (9 to 14 atoms): 9 to 35 s each on 16 vCPUs (AMD EPYC).", "r²SCAN+rVV10 relaxation of a slab in our DFT code, 11 runs (90 to 202 atoms): 97 to 3,816 s each on 16 vCPUs (AMD EPYC, Intel Xeon).", "r²SCAN+rVV10 single point of a slab in our DFT code, 7 runs (90 to 202 atoms): 24 to 877 s each on 16 vCPUs (AMD EPYC, Intel Xeon).", "r²SCAN+rVV10 single points of two or three slabs that differ in their far faces, for the ranking, in our DFT code, 2 runs (45 to 112 atoms): 182 to 1,411 s each on 16 vCPUs (Intel Xeon).", "HSE06 band edges of GeO₂, at listed points and over the zone, in our DFT code (9 atoms): 12 s on 16 vCPUs (Intel Xeon).", "HSE06 band edges of CoAl₂O₄, at listed points and over the zone, in our DFT code (14 atoms): 37 s on 16 vCPUs (AMD EPYC)."]}